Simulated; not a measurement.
{"formula": "Ba2SrPoO6", "space_group": "R-3", "property": "orbital make-up of the electronic states", "method": {"name": "r²SCAN, with Löwdin's projections of the states", "program": "our DFT code", "known_error": "In our tests on 61 crystals, our DFT code and VASP agreed within 0.05 eV on a centre and 1 point on a share nine times in ten, but another choice of orbitals often changes a share by 10 to 60% of itself, and typically moves a centre by 0.1 eV, or by 0.3 for an early metal's d and 0.7 for a metal's p."}, "notes": ["Our DFT code projects the states on free atoms' orbitals, made orthogonal by Löwdin's method, and our own script averages over energy, so counts and shares are approximate.", "A shell's centre is the mean energy of the middle 80% of its filled states, over all its element's atoms, and its marks are the means around their 10% and 90% points. Its count includes its share of the bonds, so a formally empty shell has one too.", "What a shell has below the lowest energy that is counted, as in the 2s bands of N, O and F, is left out, so its count can be short.", "Energies are from the valence-band top, and states are counted down to −12 eV, or −17 for Ba 5p. A shell may have gaps between its marks, so its centre is a mean and needn't be a level. Weight in a distant band can pull a mark far out, and the centre too.", "The shares of the highest filled and the lowest empty state are means over any states that are degenerate with them. Those within 0.3 eV can differ, since a flatter band nearby can outweigh that state.", "The rest of the states lies in shells that aren't named, such as most elements' outer s, or in no orbital, as between the atoms. At the lowest empty state it is so large that the named shells are a poor description. Most metals' empty p shells aren't projected on, so their neighbours' counts and shares take in part of that weight.", "The empty d shells of Ba and Sr are projected on for the shares, and not for the counts.", "The d shells of Ba and Sr are wide enough to take in part of the neighbours' states, so their weight in the filled states can be too high.", "These states are calculated without spin–orbit coupling, which would split Ba 5p and Po 6p.", "The remaining notes are on the crystal's structure and ground state.", "Nearly all the compounds of Po from which the hull is built are copies of like elements' compounds, so a missing competing phase is likelier than usual."], "caution": "The crystal's structure or ground state is in some doubt; see the notes after the results.", "values": {"filled_shells": {"Ba 5p": {"electrons_per_atom": 5.9, "centre_eV": -10.57, "lower_mark_eV": -10.7, "upper_mark_eV": -10.2}, "Po 6p": {"electrons_per_atom": 1.3, "centre_eV": -3.93, "lower_mark_eV": -4.2, "upper_mark_eV": -3.7}, "O 2p": {"electrons_per_atom": 5.2, "centre_eV": -1.3, "lower_mark_eV": -3.8, "upper_mark_eV": -0.3}}, "shares_within_0.3_eV_of_the_valence_band_top_percent": {"O 2p": 95, "Ba 5d": 2, "Sr 4d": 1, "the rest": 2}, "shares_within_0.3_eV_of_the_conduction_band_bottom_percent": {"O 2p": 57, "Sr 4d": 5, "Ba 5d": 2, "the rest": 36}, "shares_of_the_highest_filled_state_percent": {"O 2p": 96, "Ba 5d": 2, "the rest": 2}, "shares_of_the_lowest_empty_state_percent": {"O 2p": 53, "the rest": 46}}, "structure": {"cell": {"a": 6.255, "c": 14.948}, "sites": [["Ba", "6c", 0, 0, 0.2532], ["Sr", "3a", 0, 0, 0], ["Po", "3b", 0, 0, 0.5], ["O", "18f", 0.0342, 0.4507, 0.2455]], "relaxed_in": "r²SCAN", "starting_structure": "a guess, made by putting other elements into another crystal's structure, with its cell estimated from like compounds, by learned potentials and a fit to DFT's volumes"}, "ground_state": {"method": "r²SCAN", "program": "our DFT code", "energy_above_hull_meV_per_atom": 0, "magnetic_order": "none"}, "notes_on_the_results": {"notes": ["The highest energy at which Ba 5p holds most of the states is −10.40 eV, and the next band begins 0.50 eV above that.", "The remaining notes are on the crystal's structure and ground state.", "Spin–orbit coupling narrows the gap in r²SCAN little, if at all. In our tests on such compounds of Pb, Bi or Po, that gap was typically 20 to 30% narrower than HSE06's, which may itself be too wide."]}, "run_times": {"this_property": ["Our DFT code, r²SCAN single point with density of states, 2 runs (10 atoms, 5×5×5 k-mesh, 11×11×11 k-mesh for the density of states): 17 to 38 s each on 16 vCPUs (Intel Xeon).", "Of these, the runs added for the analysis of the shells (methods run: r²SCAN) used 4.5 vCPU-minutes.", "Of these, the runs added for the analysis of the band edges (methods run: r²SCAN) used 10 vCPU-minutes.", "A calculation may also rest on runs that weren't added for it."]}}